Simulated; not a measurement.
{"subject": "Diffusion of S in place of Ni, with one Ni vacancy, along the Σ5 (310)[001] symmetric tilt boundary of NiSi2 (fluorite)", "series": ["Vacancies, alone or with a guest, diffusing along the Σ5 (310)[001] symmetric tilt boundary of NiSi2 (fluorite), in which the moving element changes", "Diffusion of S in place of Ni, with one Ni vacancy, along grain boundaries of NiSi2 (fluorite), in which the boundary changes"], "method": "Plane-wave PAW r²SCAN, at a cutoff of 480 eV, with no spin–orbit coupling, zero-point energy, tunnelling or entropy. The periodic cell has 168 sites and one defect, 10.1 Å from its images. Its size is fixed, as are the atoms at its second boundary, 12.3 Å away. The perfect crystal's cell has 96 sites, and meshes that are about as dense. A learned potential proposed the defect's forms and the hops between them, some of several atoms at once, within about 4.5 Å of the boundary. An optimiser of ours then relaxed on r²SCAN's forces the forms that might be lowest, and the forms and saddles of the lowest routes, aiming at 0.03 eV/Å, on 4 k-points and with a Gaussian smearing of 0.25 eV. Those runs had no spin. It passed by those of the host's hops that the potential, corrected by the case's DFT results, put about 0.3 eV or more under their route's top. For some lesser hop it found only a path that stays under the route's top, and no saddle. Hops in which atoms pass from site to site in a ring round the cell, or that take an antisite about half its width from the rest of the defect, were left out. Each relaxed hop was traced from end to end, in steps that move no atom by more than about 1 Å, so a short one may have no points but its ends and its top. No frequencies were calculated. Each energy is a single point on 28 k-points, with a search for lower electronic states, extrapolated from a smearing of 0.15 eV. There the program solves a few k-points and interpolates to the rest, and the search's trials take a coarser mesh. The other methods are such single points on r²SCAN's deciding structures, on 28 k-points, scaled to their own volume of NiSi2: PBEsol (360 eV, lengths × 1.0007) and RPBE (360 eV, lengths × 1.0174). Lengths, charges and moments are r²SCAN's. A route is a chain of hops that carries S on without end, at least partly along the named direction, and its migration barrier is its highest point over that defect's lowest form. A guest and its vacancy or extra atom travel together, within about half the cell's width, so routes on which they part are left out. Of the host's atoms only Ni was sent from site to site, so forms and routes with antisites weren't sought, though any that turned up count. They could raise or lower the barrier. Each migration barrier counts from the lowest state in its own cell, so where the boundary binds the mover it can have a higher one than the crystal and still carry more.", "known_errors": "In random cases without a gap, a second search, twice as hard and on another potential, changed the easiest direction's value by 0.03 eV on average (2% of the mean value), and by over 0.1 eV in 4 of 32, and the other direction's by 0.02 eV on average (1% of the mean value), and by over 0.1 eV in 3 of 32. In tests, mostly of metals' grain boundaries, a new search in a cell of about twice the area changed the easiest direction's value by 0.15 eV on average (8% of the mean value), and by over 0.1 eV in 7 of 12, and the other direction's by 0.13 eV on average (6% of the mean value), and by over 0.1 eV in 3 of 11. One ordered boundary or interface at 0 K isn't a real one, which is more disordered and has many routes. ", "lab_check": "Too few measurements could be compared to pass or fail our migration barriers in conducting compounds. The mean error of r²SCAN was 1.56 eV for 3 loosely measured activation energies of guests in films of TiN (205% of their size, with all of ours too high). Such measurements disagree widely, and a film may have open gaps between its grains.", "clean_boundary": {"method": "r²SCAN", "crystal": "fluorite", "sigma": 5, "disorientation_deg": 36.87, "energy_J_m2": 0.841, "excess_volume_A": 0.36, "roomiest_hole_radius_A": 2.58, "roomiest_hole_radius_in_the_bulk_A": 2.33, "repeat_in_coincidence_cells": 1, "found_by": "A search of 4,698 trials on interatomic potentials, ranked by the learned PET-MAD, varied the grains' slide, the boundary's number of atoms and its repeat, at the crystal's composition. r²SCAN relaxed the lowest candidates, and this is the lowest of those that ended soundly, or the simplest that ties with it."}, "doubts": ["At the boundary a lone Ni vacancy's lowest route passes through antisites in r²SCAN. Those weren't sought systematically beside the guest, so the guest's barrier may be too high, and its values don't compare with that vacancy's.", "Some of these results are doubtful; see the notes after them."], "in_the_perfect_crystal": [{"defect": "S in place of Ni, with one Ni vacancy", "searched": {"PET-MAD": {"starts": 108, "forms": 54, "paths": 470}, "r²SCAN": {"forms": 6, "paths": 4, "further_tops_looked_at": 6}}, "forms": [{"form": "A", "S": {"neighbours_A": {"Si": [2.25, 2.27, 2.57], "Ni": [2.49, 2.52]}, "next_atom_beyond_those_A": 2.94, "Voronoi_volume_A3": 16.1, "from_the_nearest_Ni_site_A": 1.96, "Bader_charge_e": -1.11}, "antisites": ["Si on Ni, 3.8 Å from the empty site"], "atoms_between_sites": ["S"], "element_of_the_empty_site": "Ni", "emptiest_Ni_site_before_it_was_emptied": {"neighbours_A": {"Si": [2.33, 2.33, 2.33, 2.33, 2.33, 2.33, 2.33, 2.33]}, "next_atom_beyond_those_A": 3.81, "Voronoi_volume_A3": 11.0}, "nearest_atom_to_that_site_now_A": 0.19, "S_to_that_A": 3.13, "host_atoms_well_off_their_sites": 1, "over_the_lowest_form_eV": {"r²SCAN": 0.0}}, {"form": "B", "S": {"neighbours_A": {"Ni": [2.11], "Si": [2.15, 2.26]}, "next_atom_beyond_those_A": 2.65, "Voronoi_volume_A3": 15.3, "from_the_nearest_Ni_site_A": 1.34, "Bader_charge_e": -1.27}, "antisites": ["Si on Ni, 3.8 Å from the empty site"], "atoms_between_sites": ["Ni", "S"], "element_of_the_empty_site": "Ni", "emptiest_Ni_site_before_it_was_emptied": {"neighbours_A": {"Si": [2.33, 2.33, 2.33, 2.33, 2.33, 2.33, 2.33, 2.33]}, "next_atom_beyond_those_A": 3.81, "Voronoi_volume_A3": 11.0}, "nearest_atom_to_that_site_now_A": 0.23, "S_to_that_A": 3.24, "host_atoms_well_off_their_sites": 2, "over_the_lowest_form_eV": {"r²SCAN": 2.01}}, {"form": "C", "S": {"neighbours_A": {"Si": [2.11, 2.27, 2.51], "Ni": [2.19]}, "next_atom_beyond_those_A": 2.89, "Voronoi_volume_A3": 14.9, "from_the_nearest_Ni_site_A": 1.18, "Bader_charge_e": -1.37}, "antisites": ["Ni on Si, 2.3 Å from the empty site", "Si on Ni, 3.8 Å from the empty site"], "atoms_between_sites": ["S"], "element_of_the_empty_site": "Ni", "emptiest_Ni_site_before_it_was_emptied": {"neighbours_A": {"Si": [2.33, 2.33, 2.33, 2.33, 2.33, 2.33, 2.33, 2.33]}, "next_atom_beyond_those_A": 3.81, "Voronoi_volume_A3": 11.0}, "nearest_atom_to_that_site_now_A": 0.24, "S_to_that_A": 3.67, "host_atoms_well_off_their_sites": 2, "over_the_lowest_form_eV": {"r²SCAN": 2.05}}], "main_hops": [{"hop": 1, "between_forms": ["C", "B"], "atoms_that_move_A": [["S", 1.54], ["Ni", 1.31], ["Si", 0.88]], "S_at_the_top": {"neighbours_A": {"Ni": [2.04], "Si": [2.1]}, "next_atom_beyond_those_A": 2.41, "Voronoi_volume_A3": 13.8, "Bader_charge_e": -1.25}, "top_over_its_two_ends_eV": {"r²SCAN": [0.6, 0.64]}, "top_over_the_lowest_form_eV": {"r²SCAN": 2.65}}], "lowest_route_in_any_direction": {"hops_in_a_repeat": 17, "repeat_A": 3.8, "highest_hop": 1, "migration_barrier_eV": {"r²SCAN": 2.65, "PBEsol": 2.31, "RPBE": 2.17}}}], "at_the_boundary": [{"defect": "S in place of Ni, with one Ni vacancy", "searched": {"PET-MAD": {"starts": 566, "forms": 480, "paths": 427}, "r²SCAN": {"forms": 56, "paths": 36, "further_tops_looked_at": 13}}, "forms": [{"form": "A", "S": {"height_A": 1.17, "neighbours_A": {"Si": [2.2, 2.2, 2.52]}, "next_atom_beyond_those_A": 3.13, "Voronoi_volume_A3": 18.4, "from_the_nearest_Ni_site_A": 1.37, "Bader_charge_e": -1.32}, "emptiest_Ni_site_before_it_was_emptied": {"height_A": 0.18, "neighbours_A": {"Si": [2.25, 2.34, 2.38, 2.46, 2.49, 2.9], "Ni": [2.43, 2.51, 2.72]}, "next_atom_beyond_those_A": 3.46, "Voronoi_volume_A3": 13.3}, "nearest_atom_to_that_site_now_A": 0.72, "S_to_that_A": 3.76, "host_atoms_well_off_their_sites": 1, "over_the_lowest_form_eV": {"r²SCAN": 0.0}}, {"form": "B", "S": {"height_A": 0.31, "neighbours_A": {"Si": [2.16, 2.23], "Ni": [2.37]}, "next_atom_beyond_those_A": 2.76, "Voronoi_volume_A3": 16.5, "from_the_nearest_Ni_site_A": 1.04, "Bader_charge_e": -1.29}, "emptiest_Ni_site_before_it_was_emptied": {"height_A": 0.98, "neighbours_A": {"Si": [2.27, 2.28, 2.32, 2.38, 2.39, 2.45, 2.56], "Ni": [2.72]}, "next_atom_beyond_those_A": 3.65, "Voronoi_volume_A3": 13.3}, "nearest_atom_to_that_site_now_A": 2.05, "S_to_that_A": 4.45, "over_the_lowest_form_eV": {"r²SCAN": 1.0}}, {"form": "C", "S": {"height_A": 0.13, "neighbours_A": {"Si": [2.25, 2.27], "Ni": [2.29]}, "next_atom_beyond_those_A": 2.83, "Voronoi_volume_A3": 18.0, "from_the_nearest_Ni_site_A": 1.44, "Bader_charge_e": -1.13}, "emptiest_Ni_site_before_it_was_emptied": {"height_A": 0.98, "neighbours_A": {"Si": [2.27, 2.28, 2.32, 2.38, 2.39, 2.45, 2.56], "Ni": [2.72]}, "next_atom_beyond_those_A": 3.65, "Voronoi_volume_A3": 13.3}, "nearest_atom_to_that_site_now_A": 1.83, "S_to_that_A": 1.97, "host_atoms_well_off_their_sites": 2, "over_the_lowest_form_eV": {"r²SCAN": 1.28}}, {"form": "D", "S": {"height_A": 0.39, "neighbours_A": {"Si": [2.16, 2.23, 2.56], "Ni": [2.25]}, "next_atom_beyond_those_A": 2.93, "Voronoi_volume_A3": 16.5, "from_the_nearest_Ni_site_A": 2.24, "Bader_charge_e": -1.29}, "antisites": ["Si on Ni, 3.9 Å from the empty site"], "atoms_between_sites": ["Ni", "S", "Si"], "element_of_the_empty_site": "Ni", "emptiest_Ni_site_before_it_was_emptied": {"height_A": 0.98, "neighbours_A": {"Si": [2.27, 2.28, 2.32, 2.38, 2.39, 2.45, 2.56], "Ni": [2.72]}, "next_atom_beyond_those_A": 3.65, "Voronoi_volume_A3": 13.3}, "nearest_atom_to_that_site_now_A": 1.94, "S_to_that_A": 2.81, "host_atoms_well_off_their_sites": 2, "over_the_lowest_form_eV": {"r²SCAN": 1.71}}, {"form": "E", "S": {"height_A": 0.68, "neighbours_A": {"Si": [2.21, 2.33, 2.47, 2.62]}, "next_atom_beyond_those_A": 3.01, "Voronoi_volume_A3": 18.0, "from_the_nearest_Ni_site_A": 1.57, "Bader_charge_e": -1.22}, "emptiest_Ni_site_before_it_was_emptied": {"height_A": 0.88, "neighbours_A": {"Si": [2.25, 2.33, 2.33, 2.35, 2.37, 2.39, 2.41], "Ni": [2.51]}, "next_atom_beyond_those_A": 3.72, "Voronoi_volume_A3": 11.9}, "nearest_atom_to_that_site_now_A": 2.11, "S_to_that_A": 4.04, "host_atoms_well_off_their_sites": 2, "over_the_lowest_form_eV": {"r²SCAN": 2.14}}, {"form": "F", "S": {"height_A": 0.94, "neighbours_A": {"Ni": [2.14], "Si": [2.19, 2.23, 2.26]}, "next_atom_beyond_those_A": 2.69, "Voronoi_volume_A3": 14.3, "from_the_nearest_Ni_site_A": 1.81, "Bader_charge_e": -1.45}, "emptiest_Ni_site_before_it_was_emptied": {"height_A": 0.98, "neighbours_A": {"Si": [2.27, 2.28, 2.32, 2.38, 2.39, 2.45, 2.56], "Ni": [2.72]}, "next_atom_beyond_those_A": 3.65, "Voronoi_volume_A3": 13.3}, "nearest_atom_to_that_site_now_A": 1.92, "S_to_that_A": 4.4, "over_the_lowest_form_eV": {"r²SCAN": 2.6}}, {"form": "G", "S": {"height_A": 0.27, "neighbours_A": {"Si": [2.18, 2.2], "Ni": [2.36]}, "next_atom_beyond_those_A": 2.83, "Voronoi_volume_A3": 17.7, "from_the_nearest_Ni_site_A": 0.73, "Bader_charge_e": -1.27}, "emptiest_Ni_site_before_it_was_emptied": {"height_A": 0.98, "neighbours_A": {"Si": [2.27, 2.28, 2.32, 2.38, 2.39, 2.45, 2.56], "Ni": [2.72]}, "next_atom_beyond_those_A": 3.65, "Voronoi_volume_A3": 13.3}, "nearest_atom_to_that_site_now_A": 1.95, "S_to_that_A": 3.08, "host_atoms_well_off_their_sites": 2, "over_the_lowest_form_eV": {"r²SCAN": 2.63}}], "main_hops": [{"hop": 1, "between_forms": ["G", "C"], "atoms_that_move_A": [["Ni", 2.09], ["S", 2.02], ["Si", 1.64], ["Si", 0.87]], "S_at_the_top": {"height_A": 0.05, "neighbours_A": {"Si": [2.23, 2.47, 2.7, 2.84, 2.96], "Ni": [2.4, 2.45]}, "next_atom_beyond_those_A": 3.27, "Voronoi_volume_A3": 16.8, "Bader_charge_e": -1.01}, "top_over_its_two_ends_eV": {"r²SCAN": [0.12, 1.47]}, "top_over_the_lowest_form_eV": {"r²SCAN": 2.75}}, {"hop": 2, "between_forms": ["F", "D"], "atoms_that_move_A": [["S", 1.8], ["Si", 1.64], ["Si", 0.95]], "S_at_the_top": {"height_A": 0.91, "neighbours_A": {"Ni": [2.16], "Si": [2.18, 2.24, 2.27]}, "next_atom_beyond_those_A": 2.7, "Voronoi_volume_A3": 14.7, "Bader_charge_e": -1.46}, "top_over_its_two_ends_eV": {"r²SCAN": [0.25, 1.14]}, "top_over_the_lowest_form_eV": {"r²SCAN": 2.85}}, {"hop": 3, "between_forms": ["G", "one that isn't listed"], "atoms_that_move_A": [["Ni", 2.46], ["Si", 1.07], ["Si", 0.81]], "Ni_at_the_top": {"height_A": 0.74, "neighbours_A": {"Si": [2.21, 2.22, 2.27, 2.33]}, "next_atom_beyond_those_A": 2.7, "Voronoi_volume_A3": 14.6, "Bader_charge_e": -0.55}, "top_over_the_lowest_form_eV": {"r²SCAN": 2.97}}, {"hop": 4, "between_forms": ["B", "one that isn't listed"], "atoms_that_move_A": [["Ni", 2.16], ["Si", 1.09]], "Ni_at_the_top": {"height_A": 1.55, "neighbours_A": {"Si": [2.15, 2.19, 2.22, 2.42, 2.45, 2.46]}, "next_atom_beyond_those_A": 3.34, "Voronoi_volume_A3": 13.8, "Bader_charge_e": -0.78}, "top_over_the_lowest_form_eV": {"r²SCAN": 2.99}}, {"hop": 5, "between_forms": ["B", "F"], "atoms_that_move_A": [["Ni", 2.13], ["Ni", 1.03], ["S", 0.82]], "S_at_the_top": {"height_A": 0.74, "neighbours_A": {"Ni": [2.15], "Si": [2.2, 2.23, 2.32]}, "next_atom_beyond_those_A": 2.63, "Voronoi_volume_A3": 14.4, "Bader_charge_e": -1.41}, "top_over_its_two_ends_eV": {"r²SCAN": [2.01, 0.41]}, "top_over_the_lowest_form_eV": {"r²SCAN": 3.01}}, {"hop": 6, "between_forms": ["E", "A"], "atoms_that_move_A": [["Ni", 2.44], ["S", 0.91]], "S_at_the_top": {"height_A": 0.72, "neighbours_A": {"Si": [2.22, 2.3, 2.43]}, "next_atom_beyond_those_A": 2.95, "Voronoi_volume_A3": 18.3, "Bader_charge_e": -1.23}, "top_over_its_two_ends_eV": {"r²SCAN": [0.89, 3.03]}, "top_over_the_lowest_form_eV": {"r²SCAN": 3.03}}], "lowest_route_along_[001]": {"hops_in_a_repeat": 18, "repeat_A": {"[001]": 5.39, "[1-30]": 0.0}, "highest_hop": 5, "migration_barrier_eV": {"r²SCAN": 3.01, "PBEsol": 2.63, "RPBE": 2.52}}, "lowest_route_along_[1-30]": {"highest_hop": 6, "migration_barrier_eV": {"r²SCAN": 3.03, "PBEsol": 2.69, "RPBE": 2.51}}}], "result": {"in the perfect crystal": {"migration_barrier_eV": {"r²SCAN": 2.65, "PBEsol": 2.31, "RPBE": 2.17}}, "along [001]": {"migration_barrier_eV": {"r²SCAN": 3.01, "PBEsol": 2.63, "RPBE": 2.52}}, "along [1-30]": {"migration_barrier_eV": {"r²SCAN": 3.03, "PBEsol": 2.69, "RPBE": 2.51}}, "segregation_energy_eV_negative_if_bound": {"r²SCAN": -2.99, "PBEsol": -2.65, "RPBE": -2.44}, "easiest_top_over_the_lowest_state_in_the_perfect_crystal_eV": {"r²SCAN": 0.02, "PBEsol": -0.02, "RPBE": 0.08}, "easiest_direction_less_the_perfect_crystal_eV": {"r²SCAN": 0.36, "PBEsol": 0.32, "RPBE": 0.34}, "agreement": "The methods agree on the sign. In r²SCAN, PBEsol and RPBE the migration barrier is higher along the boundary. They span 0.04 eV, or 11% of the largest.", "with_the_segregation_energy_counted": {"about": "That difference plus the segregation energy is the change in the activation energy of the flux that this defect carries, while it's dilute and in equilibrium with the perfect crystal. A strongly bound one soon fills its sites, and then gains less. Another defect may carry more.", "easiest_direction_less_the_perfect_crystal_eV": {"r²SCAN": -2.63, "PBEsol": -2.33, "RPBE": -2.09}, "agreement": "The methods agree on the sign. In r²SCAN, PBEsol and RPBE that flux has a lower activation energy along the boundary. They span 0.54 eV, or 21% of the largest."}, "log10_rates": {"about": "The common logarithm of (kT/h) exp(−E/kT), per second, with that migration barrier as E. The prefactor is assumed, and entropies and correlation are left out, so it may be off by a few powers of ten. It's for a defect that is already there.", "at_100_C": {"easiest direction": {"r²SCAN": -27.8, "PBEsol": -22.6, "RPBE": -21.0, "spread": 6.8}, "perfect crystal": {"r²SCAN": -22.9, "PBEsol": -18.3, "RPBE": -16.4, "spread": 6.5}}, "at_400_C": {"easiest direction": {"r²SCAN": -9.4, "PBEsol": -6.5, "RPBE": -5.6, "spread": 3.8}, "perfect crystal": {"r²SCAN": -6.7, "PBEsol": -4.1, "RPBE": -3.1, "spread": 3.6}}}}, "structures": {"of": "S in place of Ni, with one Ni vacancy, at the boundary, relaxed in r²SCAN", "cell_A": [[5.3861, 8.5162, 0.0], [-5.3861, 8.5162, 0.0], [0.0, 0.0, 24.5604]], "boundary_at_z_A": 12.28, "symbols": "Si Si Si Si Si Si Si Si Si Si Si Si Si Si Si Si Ni Ni Ni Ni Ni Ni Ni Ni Ni Ni Si Si Si Si Si Si Si Si Si Si Si Si Si Si Si Si Si Si Si Si Si Si Si Si Si Si Si Si Si Si Si Si Si Si Si Si Si Si Si Si Si Si Si Si Si Si Si Si Si Si Si Si Si Si Si Si Si Si Si Si Si Si Si Si Si Si Si Si Si Si Si Si Si Si Si Si Si Si Si Si Si Si Si Si Si Si Si Si Si Si Si Si Si Si Si Si Ni Ni Ni Ni Ni Ni Ni Ni Ni Ni Ni Ni Ni Ni Ni Ni Ni Ni Ni Ni Ni Ni Ni Ni Ni Ni Ni Ni Ni Ni Ni Ni Ni Ni Ni Ni Ni Ni Ni Ni Ni Ni Ni Ni S", "lowest_form_A": [[1.49, 0.48, 1.1], [3.96, 0.62, 1.16], [1.39, 1.93, 22.72], [4.0, 2.03, 22.74], [3.91, 4.52, 23.6], [1.41, 4.79, 23.68], [4.14, 7.03, 24.36], [0.13, 2.95, 24.47], [1.49, 9.0, 1.1], [3.96, 9.14, 1.16], [1.39, 10.44, 22.72], [4.0, 10.54, 22.74], [3.91, 13.04, 23.6], [1.41, 13.3, 23.68], [4.14, 15.54, 24.36], [0.13, 11.46, 24.47], [2.83, 5.17, 0.98], [0.07, 2.16, 1.95], [5.24, 6.17, 22.59], [2.83, 0.36, 23.68], [1.24, 7.05, 24.38], [2.83, 13.69, 0.98], [0.07, 10.68, 1.95], [5.24, 14.68, 22.59], [2.83, 8.87, 23.68], [1.24, 15.56, 24.38], [1.43, 6.64, 2.03], [4.08, 6.66, 2.14], [4.08, 3.99, 2.64], [1.46, 4.0, 2.64], [1.4, 1.5, 3.7], [4.12, 1.51, 3.72], [1.39, 7.42, 4.58], [4.13, 7.43, 4.63], [1.41, 4.87, 5.34], [4.1, 4.88, 5.34], [4.09, 2.32, 6.22], [1.43, 2.32, 6.21], [4.1, 8.28, 7.13], [1.39, 8.26, 7.12], [4.12, 5.67, 7.92], [1.36, 5.68, 7.9], [1.4, 3.14, 8.7], [4.13, 3.15, 8.8], [1.41, 0.58, 9.6], [4.1, 0.6, 9.66], [3.98, 6.48, 10.45], [1.39, 6.44, 10.44], [1.84, 3.72, 11.3], [3.72, 2.0, 11.86], [1.02, 1.45, 12.14], [5.43, 5.72, 12.12], [3.93, 8.03, 13.36], [1.38, 7.92, 13.4], [4.04, 1.81, 14.22], [1.52, 1.95, 14.37], [1.23, 4.66, 15.06], [4.16, 4.68, 15.12], [4.02, 7.07, 15.95], [1.26, 7.02, 15.98], [4.03, 1.11, 16.88], [1.29, 1.1, 16.87], [3.98, 3.62, 17.62], [1.32, 3.63, 17.62], [1.31, 6.22, 18.51], [3.96, 6.24, 18.51], [1.28, 0.26, 19.39], [3.99, 0.24, 19.39], [1.28, 2.83, 20.2], [4.0, 2.83, 20.2], [3.96, 5.36, 20.96], [1.26, 5.36, 21.0], [3.98, 7.96, 21.88], [1.32, 7.91, 22.09], [1.42, 15.16, 2.03], [4.08, 15.18, 2.14], [4.09, 12.5, 2.64], [1.46, 12.51, 2.64], [1.4, 10.01, 3.69], [4.13, 10.02, 3.71], [1.38, 15.93, 4.59], [4.12, 15.94, 4.62], [1.41, 13.37, 5.33], [4.09, 13.38, 5.32], [4.07, 10.82, 6.22], [1.43, 10.83, 6.21], [4.09, 16.77, 7.08], [1.4, 16.77, 7.1], [4.08, 14.18, 7.92], [1.37, 14.2, 7.92], [1.38, 11.68, 8.76], [4.08, 11.7, 8.73], [1.39, 9.02, 9.62], [4.03, 9.06, 9.78], [4.0, 15.12, 10.5], [1.48, 15.17, 10.48], [1.38, 12.5, 11.34], [3.93, 12.26, 11.36], [1.59, 10.08, 12.0], [5.39, 13.95, 12.13], [3.98, 16.55, 13.41], [1.52, 16.46, 13.44], [3.97, 10.38, 14.3], [1.3, 10.35, 14.36], [1.36, 13.06, 14.87], [3.94, 13.03, 14.89], [4.0, 15.53, 15.96], [1.33, 15.58, 16.0], [4.03, 9.64, 16.82], [1.26, 9.62, 16.87], [4.01, 12.16, 17.56], [1.3, 12.17, 17.58], [1.3, 14.72, 18.48], [3.95, 14.71, 18.49], [1.3, 8.78, 19.38], [3.99, 8.78, 19.38], [1.29, 11.35, 20.18], [4.0, 11.35, 20.19], [3.96, 13.88, 20.96], [1.26, 13.87, 20.99], [3.98, 16.47, 21.87], [1.31, 16.42, 22.08], [2.77, 8.31, 3.02], [0.08, 5.72, 3.66], [2.76, 3.21, 4.51], [0.07, 0.62, 5.43], [2.75, 6.57, 6.27], [0.04, 4.0, 6.99], [2.78, 1.43, 7.9], [-0.0, 7.37, 8.75], [2.72, 4.82, 9.48], [0.07, 2.3, 10.29], [2.6, 8.09, 11.4], [5.45, 6.42, 14.23], [2.69, 0.23, 15.3], [5.31, 2.83, 15.87], [2.65, 5.33, 16.81], [5.32, 7.92, 17.69], [2.65, 1.95, 18.55], [5.32, 4.5, 19.26], [2.6, 7.1, 20.22], [5.36, 1.13, 21.04], [2.62, 3.71, 21.84], [2.76, 16.83, 3.02], [0.07, 14.23, 3.66], [2.76, 11.71, 4.49], [0.08, 9.13, 5.43], [2.74, 15.06, 6.26], [0.07, 12.52, 7.01], [2.74, 9.95, 7.95], [0.04, 15.91, 8.78], [2.71, 13.37, 9.59], [0.13, 10.75, 10.42], [2.72, 16.91, 11.42], [4.03, 10.0, 12.07], [2.6, 11.88, 13.28], [5.29, 14.85, 14.2], [2.61, 8.71, 15.27], [5.41, 11.34, 15.85], [2.64, 13.82, 16.76], [5.32, 16.41, 17.7], [2.66, 10.49, 18.5], [5.33, 13.01, 19.26], [2.59, 15.6, 20.2], [5.35, 9.65, 21.05], [2.62, 12.22, 21.83], [2.74, 4.68, 13.45]], "top_of_the_easiest_route_A": [[1.49, 0.48, 1.1], [3.96, 0.62, 1.16], [1.39, 1.93, 22.72], [4.0, 2.03, 22.74], [3.91, 4.52, 23.6], [1.41, 4.79, 23.68], [4.14, 7.03, 24.36], [0.13, 2.95, 24.47], [1.49, 9.0, 1.1], [3.96, 9.14, 1.16], [1.39, 10.44, 22.72], [4.0, 10.54, 22.74], [3.91, 13.04, 23.6], [1.41, 13.3, 23.68], [4.14, 15.54, 24.36], [0.13, 11.46, 24.47], [2.83, 5.17, 0.98], [0.07, 2.16, 1.95], [5.24, 6.17, 22.59], [2.83, 0.36, 23.68], [1.24, 7.05, 24.38], [2.83, 13.69, 0.98], [0.07, 10.68, 1.95], [5.24, 14.68, 22.59], [2.83, 8.87, 23.68], [1.24, 15.56, 24.38], [1.44, 6.64, 2.03], [4.09, 6.66, 2.14], [4.09, 3.99, 2.62], [1.47, 4.0, 2.62], [1.4, 1.5, 3.69], [4.14, 1.5, 3.72], [1.41, 7.41, 4.57], [4.15, 7.43, 4.62], [1.44, 4.86, 5.31], [4.1, 4.86, 5.31], [4.11, 2.33, 6.18], [1.48, 2.32, 6.2], [4.06, 8.29, 7.12], [1.44, 8.26, 7.09], [4.12, 5.68, 7.9], [1.48, 5.65, 7.91], [1.48, 3.17, 8.72], [4.27, 2.98, 9.12], [1.4, 0.56, 9.55], [4.06, 0.38, 9.56], [4.1, 6.6, 10.48], [1.48, 6.56, 10.49], [1.56, 4.05, 11.31], [4.03, 3.89, 11.5], [1.8, 1.65, 11.88], [5.71, 5.42, 12.18], [3.96, 7.9, 13.45], [1.43, 7.85, 13.43], [3.88, 1.93, 14.45], [1.19, 1.87, 14.29], [1.33, 4.45, 14.99], [3.95, 4.52, 14.92], [4.0, 7.04, 15.93], [1.25, 7.05, 15.98], [3.98, 1.07, 16.8], [1.24, 1.05, 16.89], [3.99, 3.65, 17.58], [1.31, 3.66, 17.61], [1.29, 6.22, 18.48], [3.93, 6.19, 18.52], [1.28, 0.26, 19.37], [3.98, 0.26, 19.4], [1.29, 2.83, 20.18], [3.99, 2.81, 20.19], [3.94, 5.36, 20.97], [1.26, 5.36, 21.01], [3.97, 7.95, 21.88], [1.31, 7.91, 22.09], [1.43, 15.16, 2.03], [4.08, 15.18, 2.14], [4.09, 12.5, 2.64], [1.47, 12.51, 2.64], [1.42, 10.02, 3.7], [4.14, 10.03, 3.72], [1.39, 15.94, 4.58], [4.16, 15.95, 4.59], [1.44, 13.39, 5.33], [4.13, 13.39, 5.33], [4.08, 10.84, 6.27], [1.44, 10.85, 6.24], [4.16, 16.76, 7.08], [1.43, 16.79, 7.08], [4.15, 14.18, 7.86], [1.35, 14.23, 7.83], [1.34, 11.68, 8.77], [4.15, 11.68, 8.79], [1.34, 9.12, 9.73], [4.13, 9.14, 9.77], [4.04, 14.97, 10.42], [1.41, 15.07, 10.36], [2.11, 12.5, 11.37], [4.26, 11.84, 12.05], [1.47, 10.33, 11.88], [5.33, 14.03, 12.22], [3.54, 15.85, 13.43], [1.22, 16.53, 13.26], [3.92, 10.6, 14.31], [1.54, 10.64, 14.3], [1.4, 13.06, 15.02], [3.94, 12.99, 15.06], [3.97, 15.56, 15.99], [1.23, 15.52, 16.02], [3.98, 9.59, 16.87], [1.27, 9.61, 16.86], [3.98, 12.16, 17.66], [1.29, 12.16, 17.63], [1.27, 14.72, 18.53], [3.96, 14.74, 18.54], [1.27, 8.78, 19.38], [3.96, 8.76, 19.4], [1.27, 11.34, 20.2], [4.0, 11.34, 20.2], [3.95, 13.88, 20.98], [1.25, 13.88, 21.0], [3.98, 16.47, 21.89], [1.31, 16.43, 22.09], [2.78, 8.32, 3.01], [0.08, 5.71, 3.64], [2.76, 3.21, 4.46], [0.07, 0.63, 5.45], [2.77, 6.56, 6.23], [0.12, 3.99, 7.0], [2.84, 1.45, 7.91], [0.14, 7.32, 8.75], [2.86, 4.83, 9.6], [0.2, 2.33, 10.4], [2.73, 8.24, 11.48], [2.63, 3.38, 13.31], [5.38, 6.24, 14.23], [2.51, 0.18, 15.21], [5.37, 2.79, 15.92], [2.64, 5.35, 16.77], [5.28, 7.87, 17.73], [2.66, 1.96, 18.5], [5.31, 4.48, 19.29], [2.58, 7.09, 20.22], [5.35, 1.12, 21.06], [2.62, 3.7, 21.84], [2.77, 16.84, 3.02], [0.09, 14.23, 3.65], [2.78, 11.72, 4.53], [0.1, 9.13, 5.42], [2.78, 15.1, 6.23], [0.05, 12.53, 6.98], [2.72, 9.97, 8.01], [0.02, 15.95, 8.72], [2.71, 13.39, 9.4], [-0.79, 10.21, 11.23], [2.7, 16.68, 11.28], [5.01, 9.69, 12.6], [5.33, 14.69, 14.32], [2.61, 8.76, 15.23], [5.33, 11.27, 16.02], [2.64, 13.86, 16.88], [5.29, 16.43, 17.7], [2.64, 10.47, 18.55], [5.34, 13.02, 19.3], [2.59, 15.62, 20.22], [5.36, 9.64, 21.04], [2.62, 12.22, 21.83], [4.87, 0.53, 13.02]]}, "notes_on_the_results": {"doubts": ["For S in place of Ni, with one Ni vacancy, at the boundary: its route along [001] passes a form with an atom on another element's site, and such routes weren't sought systematically.", "For S in place of Ni, with one Ni vacancy, at the boundary: its route along [1-30] passes a form with an atom on another element's site, and such routes weren't sought systematically.", "For S in place of Ni, with one Ni vacancy, in the perfect crystal: its lowest form has an atom on another element's site, and might come apart. Such forms weren't sought systematically, so other cells may have one that was missed. In r²SCAN, at the relaxations' settings, it lies 0.69 eV under the lowest relaxed form with none, from which its barriers would be that much lower.", "For S in place of Ni, with one Ni vacancy, in the perfect crystal: its route in any direction passes a form with an atom on another element's site, and such routes weren't sought systematically.", "In the perfect crystal a lone Ni vacancy's lowest route passes through antisites in r²SCAN. Those weren't sought systematically beside the guest, so the guest's barrier may be too high, and its values don't compare with that vacancy's."]}, "run_times": ["search for forms and paths on the learned potential PET-MAD (167 atoms): 9,073 s on 16 vCPUs (Intel Xeon).", "r²SCAN relaxations of forms, paths and saddles in the DFT code, 21 runs (167 atoms): 22 to 204 s each on one H100.", "force constants on the learned potential PET-MAD, from which DFT's optimiser starts, 16 runs (167 atoms): 72 to 444 s each on 8 vCPUs (AMD EPYC, Intel Xeon).", "search for forms and paths on the learned potential PET-MAD, 16 runs (95 to 167 atoms): 3 to 2,658 s each on 8 vCPUs (AMD EPYC, Intel Xeon).", "r²SCAN single point, with a search for lower electronic states, in the DFT code, 13 runs (167 atoms): 32 to 53 s each on one H100.", "PBEsol stresses of the perfect crystal, for its lattice, in the DFT code (3 atoms): 6 s on 16 vCPUs (AMD EPYC).", "PBEsol single point, with a search for lower electronic states, in the DFT code, 4 runs (167 atoms): 19 to 23 s each on one H100.", "RPBE stresses of the perfect crystal, for its lattice, in the DFT code (3 atoms): 6 s on 16 vCPUs (AMD EPYC).", "RPBE single point, with a search for lower electronic states, in the DFT code, 4 runs (167 atoms): 20 to 21 s each on one H100.", "r²SCAN single point, with a search for lower electronic states, in the DFT code (168 atoms): 42 s on one H200.", "PBEsol single point, with a search for lower electronic states, in the DFT code (168 atoms): 24 s on one H200.", "RPBE single point, with a search for lower electronic states, in the DFT code (168 atoms): 18 s on one H200.", "r²SCAN relaxations of forms, paths and saddles in the DFT code, 11 runs (95 atoms): 57 to 1,556 s each on 8 vCPUs (AMD EPYC 9755, Intel Xeon).", "r²SCAN single point, with a search for lower electronic states, in the DFT code, 5 runs (95 to 96 atoms): 429 to 548 s each on 8 vCPUs (AMD EPYC, AMD EPYC 9755).", "PBEsol single point, with a search for lower electronic states, in the DFT code, 3 runs (95 to 96 atoms): 203 to 223 s each on 8 vCPUs (AMD EPYC, AMD EPYC 9755).", "RPBE single point, with a search for lower electronic states, in the DFT code, 3 runs (95 to 96 atoms): 197 to 223 s each on 8 vCPUs (AMD EPYC, AMD EPYC 9755)."]}